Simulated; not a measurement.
{"material": "amorphous Si₂₀Te₈₀", "family": "chalcogenide glasses", "design": {"Ge": 0, "As": 0, "Sb": 0, "Si": 20, "Ga": 0, "chalcogens": {"Te": 100}}, "nominal_atomic_percent": {"Si": 20, "Te": 80.0}, "method": "One small cell of this glass, which a learned potential quenched from the melt. r²SCAN-D3 in the DFT code relaxed the atoms without spin, in a cell whose volume the potential had set, and HSE06 was run on the result. A gap lies between a cell's highest filled and lowest empty levels at Γ. The gap without tail states leaves about four orbitals per hundred atoms out of each band. The formation energy is from the elements' crystals, with no correction. The quench is many orders of magnitude faster than any real melt's, and the glass has no hydrogen or pores, so a deposited film may be denser or lighter. This composition may crystallise or unmix when it is really melted. In tests r²SCAN-D3 lowered the potential's resting cells by 20 to 75 meV/atom, so the potential's structures are approximate.", "check_against_measurements": "None of these values has been checked against measurements.", "atoms_in_the_cell": {"Si": 16, "Te": 64}, "shows_crystalline_order": false, "formation_energy_ev_per_atom": 0.054, "r2scan_gap_ev": 0.53, "r2scan_gap_without_tail_states_ev": 1.091, "hse06_gap_ev": 0.756, "hse06_gap_without_tail_states_ev": 1.488, "relaxation": {"converged": true, "steps": 29, "energy_change_ev": -2.754, "largest_force_left_ev_per_angstrom": 0.057}, "structure_from_the_learned_potential": {"cubic_cell_side_angstrom": 14.331, "positions_angstrom": {"Si": [[12.169, 0.243, 5.535], [3.068, 4.728, 7.679], [8.589, 7.5, 5.286], [8.85, 7.988, 12.608], [8.915, 5.156, 5.675], [2.937, 6.06, 9.617], [0.32, 6.596, 1.757], [9.38, 8.707, 8.973], [13.594, 11.609, 14.123], [11.535, 13.525, 2.516], [2.306, 6.373, 0.567], [1.785, 3.866, 3.078], [8.074, 3.134, 13.865], [4.045, 13.229, 2.139], [1.806, 5.471, 4.801], [6.052, 14.299, 13.598]], "Te": [[3.638, 8.482, 0.435], [7.71, 4.466, 7.784], [5.573, 14.261, 3.882], [12.724, 10.622, 11.951], [3.852, 10.045, 4.707], [12.601, 12.311, 4.46], [0.639, 7.591, 4.044], [2.322, 11.643, 3.097], [9.485, 11.467, 14.14], [3.86, 9.689, 8.423], [11.385, 4.578, 5.773], [4.378, 13.421, 6.276], [3.046, 4.313, 11.432], [9.227, 12.529, 2.365], [4.06, 0.663, 12.206], [11.488, 1.533, 3.464], [6.424, 10.358, 3.716], [7.725, 3.816, 3.905], [9.941, 6.284, 9.425], [10.49, 2.502, 14.178], [0.763, 7.36, 9.721], [12.762, 13.923, 0.34], [1.073, 5.695, 12.783], [10.95, 6.724, 11.991], [2.234, 9.532, 12.623], [4.738, 12.845, 10.54], [0.688, 4.483, 6.823], [7.565, 8.767, 7.213], [6.677, 12.794, 7.696], [4.11, 5.938, 5.714], [2.58, 0.719, 1.142], [13.168, 10.13, 1.799], [6.756, 6.544, 12.74], [2.404, 12.355, 9.219], [8.642, 12.778, 5.713], [11.179, 2.327, 11.443], [6.68, 1.62, 1.053], [12.267, 8.434, 6.4], [6.262, 2.602, 6.249], [8.119, 13.813, 12.178], [8.383, 9.872, 10.99], [4.939, 7.53, 9.931], [5.46, 12.093, 0.369], [7.79, 1.214, 10.023], [1.764, 1.439, 3.747], [10.16, 0.527, 7.08], [10.545, 8.667, 4.222], [7.786, 5.346, 0.742], [0.844, 0.351, 10.604], [13.051, 7.823, 0.257], [11.314, 10.191, 8.282], [9.135, 8.841, 0.641], [13.16, 13.707, 8.984], [13.865, 4.219, 1.987], [11.354, 12.852, 11.094], [7.308, 3.56, 11.488], [1.416, 8.774, 7.433], [1.721, 12.026, 13.657], [6.75, 7.593, 3.55], [3.702, 4.525, 1.539], [0.067, 0.692, 6.579], [13.852, 2.44, 12.0], [11.423, 3.031, 8.079], [4.134, 2.549, 8.299]]}}, "structure_relaxed_by_dft": {"cubic_cell_side_angstrom": 14.331, "positions_angstrom": {"Si": [[11.585, 0.306, 5.442], [3.152, 5.078, 7.783], [8.68, 7.407, 5.151], [9.034, 7.994, 12.393], [8.807, 5.092, 5.462], [2.998, 6.452, 9.682], [0.301, 6.47, 1.824], [9.549, 8.642, 8.83], [13.64, 11.437, 14.132], [11.277, 13.342, 2.576], [2.224, 6.439, 0.519], [1.962, 3.98, 3.16], [8.154, 3.085, 13.605], [4.28, 13.083, 2.479], [1.938, 5.56, 4.894], [5.897, 14.241, 13.505]], "Te": [[3.75, 8.404, 0.336], [7.477, 4.777, 7.588], [6.03, 13.953, 4.118], [12.599, 10.515, 11.993], [3.909, 9.489, 4.508], [12.265, 12.336, 4.707], [0.71, 7.596, 4.021], [2.488, 11.656, 3.471], [9.573, 11.44, 13.972], [3.784, 10.034, 8.172], [11.282, 4.495, 5.416], [4.601, 13.743, 6.431], [3.272, 4.669, 11.49], [8.951, 12.517, 2.045], [3.896, 0.676, 12.169], [10.776, 1.373, 3.316], [6.448, 10.183, 3.684], [7.625, 4.165, 3.498], [10.029, 6.225, 9.406], [10.402, 2.044, 14.038], [0.774, 7.621, 9.964], [12.927, 13.694, 0.709], [0.995, 5.687, 12.748], [11.224, 6.873, 11.804], [2.431, 9.703, 12.626], [4.369, 12.709, 10.655], [0.788, 4.749, 6.985], [7.704, 8.701, 7.095], [6.627, 12.498, 8.075], [4.306, 5.931, 5.722], [2.832, 0.641, 1.602], [13.096, 9.997, 1.802], [6.973, 6.602, 12.301], [1.885, 12.056, 9.644], [8.768, 12.182, 6.411], [11.412, 2.606, 11.486], [6.444, 1.845, 0.675], [12.213, 8.002, 6.499], [6.118, 2.404, 6.886], [7.798, 13.543, 11.991], [8.496, 9.886, 10.778], [4.864, 8.138, 9.937], [5.503, 12.105, 0.482], [7.322, 0.948, 9.891], [2.426, 1.708, 4.128], [9.788, 0.36, 7.214], [10.731, 8.51, 4.212], [7.763, 5.368, 0.369], [0.892, 0.486, 9.971], [12.631, 7.525, 0.715], [11.601, 9.986, 8.271], [9.189, 8.823, 0.441], [12.78, 13.893, 9.039], [14.0, 4.051, 2.124], [11.627, 13.033, 11.366], [7.881, 3.46, 11.112], [1.344, 8.801, 7.512], [1.7, 12.059, 13.789], [6.899, 7.371, 3.365], [3.76, 4.712, 1.528], [13.575, 1.557, 6.363], [14.103, 2.491, 11.761], [11.754, 3.107, 7.767], [4.199, 2.984, 8.805]]}}, "run_times": ["a learned potential's quench at 0.5 K/ps in LAMMPS, 4 melts to a run, 4 runs (400 atoms): 5,712 to 5,797 s each on 4 vCPUs (AMD EPYC).", "a learned potential's quench of 6 small cells in LAMMPS (80 atoms): 185 s on 4 vCPUs (AMD EPYC).", "r²SCAN-D3 relaxation, 6 runs (80 atoms): 389 to 1,186 s each on 16 vCPUs (AMD EPYC, Intel Xeon).", "r²SCAN-D3 single point, 6 runs (80 atoms): 29 to 65 s each on 16 vCPUs (Intel Xeon).", "HSE06 single point, 6 runs (80 atoms): 264 to 560 s each on 16 vCPUs (Intel Xeon)."]}